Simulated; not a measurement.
{"series": "Defects on a site of P in zinc-blende GaP, at the charge -1", "what_changes": "the guest", "about": "These values are gathered from the members' own records, and the series may have further members that aren't given here. A pair of members is compared in the methods that have both. The methods disagree on it if two put it in opposite orders, each by more than any stated margin, and it's otherwise too close to tell if one is within that margin. Signs are counted likewise. A percentage is null where the mean size is within the margin. Agreement between methods doesn't show that they're right.", "quantities": [{"quantity": "the relaxation volume with the Fermi level tied to the valence band's edge, in Å³", "methods_and_checks": ["Plane-wave PAW DFT, from supercells' stresses, with each method on its own lattice. Against measurements, and as a share of their mean size, HSE06 missed the volumes of 12 dopants in Si, Ge, GaAs and diamond by 20% on average, the pressure shifts of 16 levels in Si, Ge, GaAs and InP by 19%, and the traceless dipoles of 6 defects in Si and diamond by 26%, with every clear sign right. Most of those levels' shifts are largely the band's own. No other host was checked, and so no oxide or nitride."], "members": [{"member": "Ga on a site of P", "HSE06": 8.5, "DD-r²SCAN": 7.8, "r²SCAN": 7.5}, {"member": "Ge on a site of P", "HSE06": 6.0, "DD-r²SCAN": 5.6, "r²SCAN": 5.5}, {"member": "O on a site of P", "HSE06": -15.7, "DD-r²SCAN": -15.5, "r²SCAN": -15.5}, {"member": "Si on a site of P", "HSE06": 4.1, "DD-r²SCAN": 3.9, "r²SCAN": 3.7}, {"member": "Sn on a site of P", "HSE06": 15.6, "DD-r²SCAN": 15.3, "r²SCAN": 15.4}, {"member": "a vacancy of P", "HSE06": -20.6, "DD-r²SCAN": -20.1, "r²SCAN": -20.3}], "agreement": {"margin": 0.7, "all methods": {"on_each_member's_sign": {"agree": 6, "disagree": 0}, "on_each_pair's_order": {"agree": 15, "disagree": 0}}, "DD-r²SCAN against HSE06": {"on_each_member's_sign": {"agree": 6, "disagree": 0}, "on_each_pair's_order": {"agree": 15, "disagree": 0}, "mean_difference": -0.15, "mean_absolute_difference_as_percent_of_the_mean_size": 3.3, "mean_absolute_difference_in_changes_between_members_as_percent_of_their_mean_size": 3.1}, "r²SCAN against HSE06": {"on_each_member's_sign": {"agree": 6, "disagree": 0}, "on_each_pair's_order": {"agree": 15, "disagree": 0}, "mean_difference": -0.267, "mean_absolute_difference_as_percent_of_the_mean_size": 3.7, "mean_absolute_difference_in_changes_between_members_as_percent_of_their_mean_size": 3.4}}}]}